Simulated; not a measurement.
{"series": "Mg at the grain boundaries of Ru (hcp)", "what_changes": "the boundary", "about": "These values are gathered from the members' own records, and the series may have further members that aren't given here. A pair of members is compared in the methods that have both. The methods disagree on it if two put it in opposite orders, each by more than any stated margin, and it's otherwise too close to tell if one is within that margin. Signs are counted likewise. A percentage is null where the mean size is within the margin. Agreement between methods doesn't show that they're right.", "quantities": [{"quantity": "segregation energy, in eV: the guest's lowest form at the boundary less its lowest in the bulk, so negative where it's bound", "methods_and_checks": ["r²SCAN relaxations, from a learned potential's search, with the other methods as single points on those structures, scaled to their own lattices. They're at 0 K, with one guest in a small periodic cell. In our tests on 14 cases in metals, twice the area moved the lowest segregation energy by 0.04 eV on average (6% of the mean size, and at most 0.20 eV), and the change in the work of separation by 0.05 eV on average (5% of the mean size, and at most 0.39 eV). Harder searches on other potentials found a form over 0.05 eV lower, in the bulk or at the boundary, in none of 40 random cases, and on the faces in 1 of 40. This sort missed its lab check, of segregation energies in metals. Differences between guests' enthalpies in one metal were off by 0.43 eV, or 139% of their measured size. The median of three of our higher-energy boundaries stood for a polycrystal. Ours is the lowest site's energy at 0 K, while a measurement is made hot, and averages over many sites."], "members": [{"member": "Σ13 (31-40)[0001] symmetric tilt boundary", "r²SCAN": -1.3, "PBEsol": -1.33, "RPBE": -1.25}, {"member": "(10-11)[1-210] symmetric tilt boundary"}, {"member": "(11-22)[1-100] symmetric tilt boundary"}, {"member": "(10-13)[1-210] symmetric tilt boundary"}, {"member": "(10-12)[1-210] symmetric tilt boundary"}, {"member": "(11-21)[1-100] symmetric tilt boundary"}, {"member": "(20-21)[1-210] symmetric tilt boundary"}, {"member": "Σ7 (0001) twist boundary"}, {"member": "Σ7 (21-30)[0001] symmetric tilt boundary", "r²SCAN": -1.65, "PBEsol": -1.71, "RPBE": -1.58}, {"member": "(11-23)[1-100] symmetric tilt boundary", "r²SCAN": -1.29, "PBEsol": -1.33, "RPBE": -1.23}, {"member": "(21-31) twin boundary"}, {"member": "(11-24)[1-100] symmetric tilt boundary"}]}, {"quantity": "change in the ideal work of separation, in eV for each guest, when the boundary is parted into two free faces, with the guest in its lowest form on or just under either face", "methods_and_checks": ["r²SCAN relaxations, from a learned potential's search, with the other methods as single points on those structures, scaled to their own lattices. They're at 0 K, with one guest in a small periodic cell. In our tests on 14 cases in metals, twice the area moved the lowest segregation energy by 0.04 eV on average (6% of the mean size, and at most 0.20 eV), and the change in the work of separation by 0.05 eV on average (5% of the mean size, and at most 0.39 eV). Harder searches on other potentials found a form over 0.05 eV lower, in the bulk or at the boundary, in none of 40 random cases, and on the faces in 1 of 40. This sort passed its lab check, of the sign of a guest's effect on cohesion in metals. Most of those measurements are loose, and the size of the change is unchecked."], "members": [{"member": "Σ13 (31-40)[0001] symmetric tilt boundary", "note": "In r²SCAN and RPBE, on the faces, the cell without the guest is magnetic, which may be an artefact.", "PBEsol": -1.19, "RPBE": -0.74}, {"member": "(10-11)[1-210] symmetric tilt boundary", "r²SCAN": -1.57, "PBEsol": -1.78, "RPBE": -1.35}, {"member": "(11-22)[1-100] symmetric tilt boundary", "note": "In r²SCAN, on the faces, the cell without the guest is magnetic, which may be an artefact.", "r²SCAN": -1.65, "PBEsol": -1.86, "RPBE": -1.44}, {"member": "(10-13)[1-210] symmetric tilt boundary", "note": "In r²SCAN, on the faces, the cell without the guest is magnetic, which may be an artefact.", "r²SCAN": -1.48, "PBEsol": -1.67, "RPBE": -1.3}, {"member": "(10-12)[1-210] symmetric tilt boundary", "r²SCAN": -1.75, "PBEsol": -1.95, "RPBE": -1.49}, {"member": "(11-21)[1-100] symmetric tilt boundary", "note": "In r²SCAN, on the faces, the cell without the guest is magnetic, which may be an artefact.", "r²SCAN": -1.7, "PBEsol": -1.96, "RPBE": -1.53}, {"member": "(20-21)[1-210] symmetric tilt boundary", "note": "In r²SCAN, on the faces, the cell without the guest is magnetic, which may be an artefact.", "r²SCAN": -1.02, "PBEsol": -1.23, "RPBE": -0.83}, {"member": "Σ7 (0001) twist boundary", "PBEsol": -1.14, "RPBE": -0.92}, {"member": "Σ7 (21-30)[0001] symmetric tilt boundary", "note": "In r²SCAN, PBEsol and RPBE, on the faces, the cell without the guest is magnetic, which may be an artefact.", "r²SCAN": -0.67}, {"member": "(11-23)[1-100] symmetric tilt boundary", "note": "In r²SCAN, on the faces, the cell without the guest is magnetic, which may be an artefact.", "r²SCAN": -1.14, "PBEsol": -1.34, "RPBE": -0.95}, {"member": "(21-31) twin boundary", "note": "In r²SCAN, on the faces, the cell without the guest is magnetic, which may be an artefact.", "r²SCAN": -1.59, "PBEsol": -1.85, "RPBE": -1.41}, {"member": "(11-24)[1-100] symmetric tilt boundary", "note": "In r²SCAN, on the faces, the cell without the guest is magnetic, which may be an artefact.", "r²SCAN": -1.46, "PBEsol": -1.73, "RPBE": -1.3}]}]}